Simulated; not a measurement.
{"series": "Wet etching by F⁻, with 3 further water molecules: MH₃–M′H₃", "what_changes": "the elements M and M′", "about": "These values are gathered from the members' own records, and the series may have further members that aren't given here. A pair of members is compared in the methods that have both. The methods disagree on it if two put it in opposite orders, each by more than any stated margin, and it's otherwise too close to tell if one is within that margin. Signs are counted likewise. A percentage is null where the mean size is within the margin. Agreement between methods doesn't show that they're right.", "quantities": [{"quantity": "the free-energy barrier at 25 °C, in kJ/mol, as the largest rise from the separate reactants, their complex or an intermediate", "methods_and_checks": ["Each cluster is a free molecule, whose name gives the bond that breaks after a dash, or as atoms 1 and 2 of its SMILES, and one step's rate isn't a film's etch rate. The functionals' values are def2-TZVPD single points by PySCF 2.15.1, in SMD water unless another continuum is named, on B3LYP-D4's structures, which a learned potential proposed, and with B3LYP-D4's vibrations. Any CCSD(T) is Psi4 1.11's DLPNO, with MP2's correction to the basis limit and ωB97M-V's solvation. The separate reactants are the cluster alone, and the etchant with its waters, each at 1 mol/L but for water, which is pure. Every method's barrier is along the path whose top is the lowest found by ωB97M-V, though it may start from a minimum beside that path, and every method's highest free energy is on that same path, which needn't be the lowest by the other methods. These calculations missed their check against measurements. ωB97M-V's barriers are 13 kJ/mol (17%) off on average for molecules in water, and order 49 of 53 clearly different pairs rightly, but its differences are about as far off as the measured ones are large. Against films' etch rates it's 27 kJ/mol (30%) off for Si, Ge and their compounds, and 44 (54%) too low for metals' oxides. It orders only 24 of 35 clear pairs of films rightly, and wrongly makes nitride faster than silica in dilute HF, and Ge slower than Si in H₂O₂."], "members": [{"member": "SiH₃–SiH₃", "note": "Associative.", "ωB97M-V": 86.0, "PBE0-D3(BJ)": 96.1, "r²SCAN-D4": 93.9, "LC-ωPBE-D3(BJ)": 111.0, "CCSD(T)": 98.0, "ωB97M-V in C-PCM": 81.3}, {"member": "SiH₃–GeH₃", "note": "Associative.", "ωB97M-V": 71.6, "PBE0-D3(BJ)": 76.6, "r²SCAN-D4": 67.0, "LC-ωPBE-D3(BJ)": 89.3, "CCSD(T)": 78.6, "ωB97M-V in C-PCM": 59.9}, {"member": "GeH₃–SiH₃", "note": "Direct.", "ωB97M-V": 162.4, "PBE0-D3(BJ)": 163.5, "r²SCAN-D4": 164.2, "LC-ωPBE-D3(BJ)": 180.2, "CCSD(T)": 181.6, "ωB97M-V in C-PCM": 159.3}, {"member": "GeH₃–GeH₃", "note": "Direct.", "ωB97M-V": 151.6, "PBE0-D3(BJ)": 152.5, "r²SCAN-D4": 139.5, "LC-ωPBE-D3(BJ)": 165.5, "CCSD(T)": 167.1, "ωB97M-V in C-PCM": 142.1}, {"member": "SiH₃–SnH₃", "note": "Associative.", "ωB97M-V": 61.8, "PBE0-D3(BJ)": 65.4, "r²SCAN-D4": 54.5, "LC-ωPBE-D3(BJ)": 76.6, "CCSD(T)": 68.7, "ωB97M-V in C-PCM": 49.3}, {"member": "GeH₃–SnH₃", "note": "Direct.", "ωB97M-V": 145.7, "PBE0-D3(BJ)": 146.1, "r²SCAN-D4": 131.4, "LC-ωPBE-D3(BJ)": 155.5, "CCSD(T)": 161.1, "ωB97M-V in C-PCM": 131.4}], "agreement": {"margin": 4.0, "all methods": {"on_each_member's_sign": {"agree": 6, "disagree": 0}, "on_each_pair's_order": {"agree": 15, "disagree": 0}}, "PBE0-D3(BJ) against ωB97M-V": {"on_each_member's_sign": {"agree": 6, "disagree": 0}, "on_each_pair's_order": {"agree": 15, "disagree": 0}, "mean_difference": 3.52, "mean_absolute_difference_as_percent_of_the_mean_size": 3.1, "mean_absolute_difference_in_changes_between_members_as_percent_of_their_mean_size": 7.9}, "r²SCAN-D4 against ωB97M-V": {"on_each_member's_sign": {"agree": 6, "disagree": 0}, "on_each_pair's_order": {"agree": 15, "disagree": 0}, "mean_difference": -4.77, "mean_absolute_difference_as_percent_of_the_mean_size": 7.1, "mean_absolute_difference_in_changes_between_members_as_percent_of_their_mean_size": 19.4}, "LC-ωPBE-D3(BJ) against ωB97M-V": {"on_each_member's_sign": {"agree": 6, "disagree": 0}, "on_each_pair's_order": {"agree": 15, "disagree": 0}, "mean_difference": 16.5, "mean_absolute_difference_as_percent_of_the_mean_size": 14.6, "mean_absolute_difference_in_changes_between_members_as_percent_of_their_mean_size": 11.3}, "CCSD(T) against ωB97M-V": {"on_each_member's_sign": {"agree": 6, "disagree": 0}, "on_each_pair's_order": {"agree": 15, "disagree": 0}, "mean_difference": 12.7, "mean_absolute_difference_as_percent_of_the_mean_size": 11.2, "mean_absolute_difference_in_changes_between_members_as_percent_of_their_mean_size": 11.3}, "ωB97M-V in C-PCM against ωB97M-V": {"on_each_member's_sign": {"agree": 6, "disagree": 0}, "on_each_pair's_order": {"agree": 15, "disagree": 0}, "mean_difference": -9.3, "mean_absolute_difference_as_percent_of_the_mean_size": 8.2, "mean_absolute_difference_in_changes_between_members_as_percent_of_their_mean_size": 10.2}}}, {"quantity": "the path's highest free energy above the separate reactants at 25 °C, in kJ/mol", "methods_and_checks": ["Each cluster is a free molecule, whose name gives the bond that breaks after a dash, or as atoms 1 and 2 of its SMILES, and one step's rate isn't a film's etch rate. The functionals' values are def2-TZVPD single points by PySCF 2.15.1, in SMD water unless another continuum is named, on B3LYP-D4's structures, which a learned potential proposed, and with B3LYP-D4's vibrations. Any CCSD(T) is Psi4 1.11's DLPNO, with MP2's correction to the basis limit and ωB97M-V's solvation. The separate reactants are the cluster alone, and the etchant with its waters, each at 1 mol/L but for water, which is pure. Every method's barrier is along the path whose top is the lowest found by ωB97M-V, though it may start from a minimum beside that path, and every method's highest free energy is on that same path, which needn't be the lowest by the other methods. These calculations missed their check against measurements. ωB97M-V's barriers are 13 kJ/mol (17%) off on average for molecules in water, and order 49 of 53 clearly different pairs rightly, but its differences are about as far off as the measured ones are large. Against films' etch rates it's 27 kJ/mol (30%) off for Si, Ge and their compounds, and 44 (54%) too low for metals' oxides. It orders only 24 of 35 clear pairs of films rightly, and wrongly makes nitride faster than silica in dilute HF, and Ge slower than Si in H₂O₂."], "members": [{"member": "SiH₃–SiH₃", "ωB97M-V": 86.0, "PBE0-D3(BJ)": 96.1, "r²SCAN-D4": 93.9, "LC-ωPBE-D3(BJ)": 111.0, "CCSD(T)": 98.0, "ωB97M-V in C-PCM": 81.3}, {"member": "SiH₃–GeH₃", "ωB97M-V": 71.6, "PBE0-D3(BJ)": 76.6, "r²SCAN-D4": 67.0, "LC-ωPBE-D3(BJ)": 89.3, "CCSD(T)": 78.6, "ωB97M-V in C-PCM": 59.9}, {"member": "GeH₃–SiH₃", "ωB97M-V": 162.4, "PBE0-D3(BJ)": 163.5, "r²SCAN-D4": 164.2, "LC-ωPBE-D3(BJ)": 180.2, "CCSD(T)": 181.6, "ωB97M-V in C-PCM": 159.3}, {"member": "GeH₃–GeH₃", "ωB97M-V": 151.6, "PBE0-D3(BJ)": 152.5, "r²SCAN-D4": 139.5, "LC-ωPBE-D3(BJ)": 165.5, "CCSD(T)": 167.1, "ωB97M-V in C-PCM": 142.1}, {"member": "SiH₃–SnH₃", "ωB97M-V": 61.8, "PBE0-D3(BJ)": 65.4, "r²SCAN-D4": 54.5, "LC-ωPBE-D3(BJ)": 76.6, "CCSD(T)": 68.7, "ωB97M-V in C-PCM": 49.3}, {"member": "GeH₃–SnH₃", "ωB97M-V": 145.7, "PBE0-D3(BJ)": 146.1, "r²SCAN-D4": 131.4, "LC-ωPBE-D3(BJ)": 155.5, "CCSD(T)": 161.1, "ωB97M-V in C-PCM": 131.4}], "agreement": {"margin": 4.0, "all methods": {"on_each_member's_sign": {"agree": 6, "disagree": 0}, "on_each_pair's_order": {"agree": 15, "disagree": 0}}, "PBE0-D3(BJ) against ωB97M-V": {"on_each_member's_sign": {"agree": 6, "disagree": 0}, "on_each_pair's_order": {"agree": 15, "disagree": 0}, "mean_difference": 3.52, "mean_absolute_difference_as_percent_of_the_mean_size": 3.1, "mean_absolute_difference_in_changes_between_members_as_percent_of_their_mean_size": 7.9}, "r²SCAN-D4 against ωB97M-V": {"on_each_member's_sign": {"agree": 6, "disagree": 0}, "on_each_pair's_order": {"agree": 15, "disagree": 0}, "mean_difference": -4.77, "mean_absolute_difference_as_percent_of_the_mean_size": 7.1, "mean_absolute_difference_in_changes_between_members_as_percent_of_their_mean_size": 19.4}, "LC-ωPBE-D3(BJ) against ωB97M-V": {"on_each_member's_sign": {"agree": 6, "disagree": 0}, "on_each_pair's_order": {"agree": 15, "disagree": 0}, "mean_difference": 16.5, "mean_absolute_difference_as_percent_of_the_mean_size": 14.6, "mean_absolute_difference_in_changes_between_members_as_percent_of_their_mean_size": 11.3}, "CCSD(T) against ωB97M-V": {"on_each_member's_sign": {"agree": 6, "disagree": 0}, "on_each_pair's_order": {"agree": 15, "disagree": 0}, "mean_difference": 12.7, "mean_absolute_difference_as_percent_of_the_mean_size": 11.2, "mean_absolute_difference_in_changes_between_members_as_percent_of_their_mean_size": 11.3}, "ωB97M-V in C-PCM against ωB97M-V": {"on_each_member's_sign": {"agree": 6, "disagree": 0}, "on_each_pair's_order": {"agree": 15, "disagree": 0}, "mean_difference": -9.3, "mean_absolute_difference_as_percent_of_the_mean_size": 8.2, "mean_absolute_difference_in_changes_between_members_as_percent_of_their_mean_size": 10.2}}}]}